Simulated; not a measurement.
{"reaction": "Nb(CH3)3Cl2 + Si2H6 → Nb(SiH3)(CH3)3Cl + SiH3Cl", "what": "Silylation in the gas: Cl on Nb changes places with SiH3 on the Si of Si2H6.", "about": "One reaction of two uncharged molecules in the gas. The first is a precursor for atomic layer or chemical vapour deposition, a fragment of one or the product of its earlier exchanges, and the other a co-reactant, etchant, by-product or radical that it may meet. Such reactions run where doses overlap, and are only analogues of those on a surface. The reaction was listed by rule, so the same pair may react faster in another way, and its molecules may never have been made. Each is taken as a monomer, though some, such as BH3 and many of Al's, dimerise. Formulas show which atoms are joined, and no multiple bonds.", "method": {"program": "PySCF 2.15.1, in Gaussian basis sets with density fitting. Elements beyond Kr have scalar-relativistic core potentials, and lighter ones no relativity.", "search": "The learned potential OrbMol-v2 searched each molecule's shapes, conformers and spins. It sought the path from random guesses with the bonds half made, and by drawing the free molecules together, and followed each saddle down on both sides. Isomers of one complex are taken to interconvert freely.", "structures": "The lowest few forms of each molecule and the lowest path's saddles were relaxed in ωB97X-D3(BJ), in def2-TZVP with def2-SVP on C and H. So were that path's intermediates, and the reactants' complex and the deepest one where the potential binds them by over 34 kJ/mol, in one whole spin. That functional also gave the harmonic vibrations (by finite differences), the dipoles, the Mayer bond orders and the Hirshfeld charges, whose free atoms are spherical, spin-restricted Hartree–Fock ones.", "energies": "Single points on those structures in def2-TZVPD, with no counterpoise correction. ωB97M-V is the main method, and each molecule has the spin that is lowest in it. Open shells are unrestricted, and so is a singlet saddle, pair's complex or molecule with a partly filled d shell, where ωB97X-D3(BJ) finds that lower. Those states were tested for stability only in that functional, from which the others start. The d⁰ molecules of Cr, Ru and Os were tested too, unless a doubt says otherwise, but are taken as open shells only where all four functionals prefer that by 8 kJ/mol or more, since exact exchange favours it. Other singlet molecules are restricted and untested. r²SCAN has no exact exchange, and usually puts barriers too low. Spin–orbit coupling is left out, but for the levels of free O, OH and halogen atoms, which are from separate first-order PBE0 runs in our DFT code.", "CCSD(T)": "On restricted Hartree–Fock orbitals with a frozen core, in def2-TZVPP, plus MP2's change on going to def2-QZVPP. It isn't extrapolated to a complete basis. Transition metals' outer s and p shells, and the d shells of Ga to Br and In to I, are correlated in these valence bases with no counterpoise correction, which overbinds their saddles and complexes (by up to 26 kJ/mol, or 39%, in a few tests in MP2).", "thermal_terms": "Ideal gases at 1 bar, of rigid rotors with unscaled harmonic vibrations, each in one conformer. The entropy of modes under about 100 cm⁻¹ is damped by Grimme's formula. All the methods share these terms.", "rates": "Transition-state theory from the free reactants over each saddle, with Eckart's tunnelling. That is in series with their meeting, as hard spheres 5 Å across, and with the products' parting, by detailed balance with such a meeting (or for a single product, with its falling apart at kT/h). They're forward rates, in the limit of high pressure, with any complex in a steady state. An error of 10 kJ/mol changes one eightfold at 300 °C. The shared entropies' error can be tenfold too, and isn't in the spread."}, "known_errors": ["Against measurements on small molecules, ωB97M-V missed three of our five marks. Its reaction enthalpies are off by 7 kJ/mol on average (8%) in 27 cases with no transition metal, which passed, and by 20 (24%) in 14 with one, which missed. Its 16 rates of abstraction are off threefold on average, which passed. Its 12 other rates are off twentyfold, and their changes between like cases by 106%, which missed. The worst are its only two of transition metals: Ti(NMe2)4 with NH3 is ten million times too slow, for no known reason, and Fe(CO)4 with H2, which changes spin, 20,000 times too fast. Its 20 activation energies are off by 7 kJ/mol (42%), which missed. In that order CCSD(T), which lacks that Ti case, is off by 6%, 16%, elevenfold, eightfold and 21%. Four more cases have no calculated rate. Nearly all the rates are of silanes and germanes, and none is of Mo, W, Ru, Rh or Ir, nor of an exchange between centres, a silylation, an addition to an oxo or a transfer of O.", "In 47 random cases with a rate, most of them small, a separate search from other random starts gave one over ten times higher in 1 (2%), by 300,000 times, and over ten times lower in 2.", "DFT refines only the potential's lowest saddle for a stage, unless that fails. "], "molecules": {"Nb(CH3)3Cl2": {"spin": "singlet", "reacting_bonds": ["Nb–Cl 2.32 Å, order 1.15"], "charges_e": ["Nb +0.79"], "dipole_D": 0.05, "symmetry_number": 6}, "Si2H6": {"spin": "singlet", "reacting_bonds": ["Si–Si 2.33 Å, order 0.95"], "charges_e": ["Si +0.20"], "dipole_D": 0.0, "symmetry_number": 6}, "Nb(SiH3)(CH3)3Cl": {"spin": "singlet", "reacting_bonds": ["Nb–Si 2.56 Å, order 0.96"], "charges_e": ["Nb +0.69"], "dipole_D": 1.83, "symmetry_number": 1}, "SiH3Cl": {"spin": "singlet", "reacting_bonds": ["Si–Cl 2.05 Å, order 1.13"], "charges_e": ["Si +0.34"], "dipole_D": 1.34, "symmetry_number": 3}}, "reaction_enthalpy_at_298_K_kJ_mol": {"ωB97M-V": 59.8, "PW6B95-D3(BJ)": 68.7, "PBE0-D3(BJ)": 70.6, "r²SCAN-D4": 80.8, "CCSD(T)": 68.7, "range": "21.0 kJ/mol, 30% of their mean size", "signs": "agree"}, "of_which_zero_point_kJ_mol": 2.8, "reaction_entropy_at_298_K_J_mol_K": -2.1, "ωB97M-V_reaction_free_energy_at_1_bar_kJ_mol": {"100 °C": 59.8, "200 °C": 58.9, "300 °C": 57.9, "400 °C": 56.7}, "paths": [{"whole_spin": "singlet", "tries": 128, "path": "The lowest that one search found. A lower one may exist.", "another_search": "Those tries were in two searches, and the other's path is 0.4 powers of ten slower at 300 °C in ωB97M-V.", "stages": [{"imaginary_mode_cm-1": "270i", "enthalpy_over_the_free_reactants_at_298_K_kJ_mol": {"ωB97M-V": 162.1, "PW6B95-D3(BJ)": 144.8, "PBE0-D3(BJ)": 152.2, "r²SCAN-D4": 169.7, "range": "24.9 kJ/mol, 16% of their mean size", "signs": "agree"}, "of_which_zero_point_kJ_mol": 16.6, "entropy_at_298_K_J_mol_K": -199.3, "parting": ["Nb–Cl 2.65 Å, order 0.49", "Si–Si 2.48 Å, order 0.61"], "forming": ["Nb–Si 2.88 Å, order 0.46", "Si–Cl 2.26 Å, order 0.72"], "other_bonds_between_the_two": ["Nb–Si 2.70 Å, order 0.42", "Nb–H 2.00 Å, order 0.27"], "charge_on_the_first_reactants_atoms_e": -0.03, "structure_Å": "Nb 0.00 0.00 0.00; C 0.27 -0.68 2.06; H 0.73 -1.67 2.14; H 0.89 0.05 2.61; H -0.73 -0.70 2.53; C 2.17 -0.30 0.14; H 2.74 -0.26 -0.79; H 2.35 -1.28 0.61; H 2.57 0.47 0.83; C -1.10 -1.85 -0.09; H -1.53 -2.09 -1.08; H -0.49 -2.70 0.26; H -1.93 -1.69 0.62; Cl -1.04 1.82 0.98; Cl -1.61 0.60 -2.01; Si 1.31 2.00 -1.60; H 1.00 2.97 -0.53; H 0.76 2.58 -2.87; H 2.77 1.87 -1.76; Si 0.44 -0.07 -2.66; H 0.57 -1.12 -1.55; H 1.81 0.15 -3.24; H -0.21 -0.82 -3.76"}]}], "rates": {"°C": [100, 200, 300, 400], "log10_rate_constant_cm3_per_molecule_and_s": {"ωB97M-V": [-39.4, -34.4, -31.0, -28.6], "PW6B95-D3(BJ)": [-37.0, -32.4, -29.4, -27.3], "PBE0-D3(BJ)": [-38.0, -33.3, -30.1, -27.9], "r²SCAN-D4": [-40.5, -35.2, -31.7, -29.2], "range": [3.5, 2.8, 2.3, 1.9]}, "ωB97M-V_log10_chance_per_collision": [-29.9, -24.9, -21.6, -19.3], "ωB97M-V_limited_at_300_°C_by": "a saddle", "ωB97M-V_tunnelling_factor_at_the_highest_saddle": [1.0, 1.0, 1.0, 1.0]}, "run_times": ["search over shapes, conformers and spins, with the learned potential OrbMol-v2, 4 runs (5 to 18 atoms): 12 to 59 s each on 4 vCPUs (AMD EPYC, Intel Xeon).", "ωB97X-D3(BJ) relaxations and vibrations, and single points in four functionals, in PySCF, 2 runs (15 to 18 atoms): 662 to 1,063 s each on 8 vCPUs (AMD EPYC).", "ωB97X-D3(BJ) relaxations and vibrations, and single points in four functionals, in PySCF, 2 runs (5 to 8 atoms): 37 to 60 s each on 4 vCPUs (AMD EPYC).", "search for a reaction's path, with the learned potential OrbMol-v2, 2 runs (23 atoms): 562 to 691 s each on 16 vCPUs (AMD EPYC, Intel Xeon).", "ωB97X-D3(BJ) saddle search and vibrations, and single points in four functionals, in PySCF, 2 runs (23 atoms): 1,226 to 1,405 s each on 16 vCPUs (AMD EPYC, Intel Xeon).", "CCSD(T) in a triple-zeta basis, and MP2 in that and a quadruple-zeta one, in PySCF (15 atoms): 2,659 s on 16 vCPUs (Intel Xeon).", "CCSD(T) in a triple-zeta basis, and MP2 in that and a quadruple-zeta one, in PySCF, 2 runs (5 to 8 atoms): 24 to 59 s each on 4 vCPUs (AMD EPYC).", "CCSD(T) in a triple-zeta basis, and MP2 in that and a quadruple-zeta one, in PySCF (18 atoms): 2,368 s on 32 vCPUs (AMD EPYC)."]}